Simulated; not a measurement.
{"reaction": "ZnCl2 + SiHCl3 → Zn(SiCl3)Cl + HCl", "what": "Silylation in the gas: the SiCl3 of SiHCl3 takes the place of Cl on Zn, and that leaves with its H.", "about": "One reaction of two uncharged molecules in the gas. The first is a precursor for atomic layer or chemical vapour deposition, a fragment of one or the product of its earlier exchanges, and the other a co-reactant, etchant, by-product or radical that it may meet. Such reactions run where doses overlap, and are only analogues of those on a surface. The reaction was listed by rule, so the same pair may react faster in another way, and its molecules may never have been made. Each is taken as a monomer, though some, such as BH3 and many of Al's, dimerise. Formulas show which atoms are joined, and no multiple bonds.", "method": {"program": "PySCF 2.15.1, in Gaussian basis sets with density fitting. Elements beyond Kr have scalar-relativistic core potentials, and lighter ones no relativity.", "search": "The learned potential OrbMol-v2 searched each molecule's shapes, conformers and spins. It sought the path from random guesses with the bonds half made, and by drawing the free molecules together, and followed each saddle down on both sides. Isomers of one complex are taken to interconvert freely.", "structures": "The lowest few forms of each molecule and the lowest path's saddles were relaxed in ωB97X-D3(BJ), in def2-TZVP with def2-SVP on C and H. So were that path's intermediates, and the reactants' complex and the deepest one where the potential binds them by over 34 kJ/mol, in one whole spin. That functional also gave the harmonic vibrations (by finite differences), the dipoles, the Mayer bond orders and the Hirshfeld charges, whose free atoms are spherical, spin-restricted Hartree–Fock ones.", "energies": "Single points on those structures in def2-TZVPD, with no counterpoise correction. ωB97M-V is the main method, and each molecule has the spin that is lowest in it. Open shells are unrestricted, and so is a singlet saddle, pair's complex or molecule with a partly filled d shell, where ωB97X-D3(BJ) finds that lower. Those states were tested for stability only in that functional, from which the others start. The d⁰ molecules of Cr, Ru and Os were tested too, unless a doubt says otherwise, but are taken as open shells only where all four functionals prefer that by 8 kJ/mol or more, since exact exchange favours it. Other singlet molecules are restricted and untested. r²SCAN has no exact exchange, and usually puts barriers too low. Spin–orbit coupling is left out, but for the levels of free O, OH and halogen atoms, which are from separate first-order PBE0 runs in our DFT code.", "CCSD(T)": "On restricted Hartree–Fock orbitals with a frozen core, in def2-TZVPP, plus MP2's change on going to def2-QZVPP. It isn't extrapolated to a complete basis. Transition metals' outer s and p shells, and the d shells of Ga to Br and In to I, are correlated in these valence bases with no counterpoise correction, which overbinds their saddles and complexes (by up to 26 kJ/mol, or 39%, in a few tests in MP2).", "thermal_terms": "Ideal gases at 1 bar, of rigid rotors with unscaled harmonic vibrations, each in one conformer. The entropy of modes under about 100 cm⁻¹ is damped by Grimme's formula. All the methods share these terms.", "rates": "Transition-state theory from the free reactants over each saddle, with Eckart's tunnelling. That is in series with their meeting, as hard spheres 5 Å across, and with the products' parting, by detailed balance with such a meeting (or for a single product, with its falling apart at kT/h). They're forward rates, in the limit of high pressure, with any complex in a steady state. An error of 10 kJ/mol changes one eightfold at 300 °C. The shared entropies' error can be tenfold too, and isn't in the spread."}, "known_errors": ["Against measurements on small molecules, ωB97M-V missed three of our five marks. Its reaction enthalpies are off by 7 kJ/mol on average (8%) in 27 cases with no transition metal, which passed, and by 20 (24%) in 14 with one, which missed. Its 16 rates of abstraction are off threefold on average, which passed. Its 12 other rates are off twentyfold, and their changes between like cases by 106%, which missed. The worst are its only two of transition metals: Ti(NMe2)4 with NH3 is ten million times too slow, for no known reason, and Fe(CO)4 with H2, which changes spin, 20,000 times too fast. Its 20 activation energies are off by 7 kJ/mol (42%), which missed. In that order CCSD(T), which lacks that Ti case, is off by 6%, 16%, elevenfold, eightfold and 21%. Four more cases have no calculated rate. Nearly all the rates are of silanes and germanes, and none is of Mo, W, Ru, Rh or Ir, nor of an exchange between centres, a silylation, an addition to an oxo or a transfer of O.", "In 47 random cases with a rate, most of them small, a separate search from other random starts gave one over ten times higher in 1 (2%), by 300,000 times, and over ten times lower in 2.", "DFT refines only the potential's lowest saddle for a stage, unless that fails. "], "molecules": {"ZnCl2": {"spin": "singlet", "reacting_bonds": ["Zn–Cl 2.08 Å, order 1.10"], "charges_e": ["Zn +0.56"], "dipole_D": 0.03, "symmetry_number": 2}, "SiHCl3": {"spin": "singlet", "reacting_bonds": ["H–Si 1.47 Å, order 0.94"], "dipole_D": 0.83, "symmetry_number": 3}, "Zn(SiCl3)Cl": {"spin": "singlet", "reacting_bonds": ["Zn–Si 2.33 Å, order 0.90"], "charges_e": ["Zn +0.45"], "dipole_D": 0.49, "symmetry_number": 3}, "HCl": {"spin": "singlet", "reacting_bonds": ["H–Cl 1.28 Å, order 0.99"], "dipole_D": 1.26, "symmetry_number": 1}}, "reaction_enthalpy_at_298_K_kJ_mol": {"ωB97M-V": 88.8, "PW6B95-D3(BJ)": 85.7, "PBE0-D3(BJ)": 80.8, "r²SCAN-D4": 87.3, "CCSD(T)": 94.1, "range": "13.3 kJ/mol, 15% of their mean size", "signs": "agree"}, "of_which_zero_point_kJ_mol": -6.3, "reaction_entropy_at_298_K_J_mol_K": -1.7, "ωB97M-V_reaction_free_energy_at_1_bar_kJ_mol": {"100 °C": 89.9, "200 °C": 90.7, "300 °C": 91.5, "400 °C": 92.3}, "paths": [{"whole_spin": "singlet", "tries": 192, "path": "The lowest found. A lower one may exist.", "stages": [{"saddle_between": "the reactants' complex and the products' complex, by descents in DFT", "imaginary_mode_cm-1": "92i", "enthalpy_over_the_free_reactants_at_298_K_kJ_mol": {"ωB97M-V": 181.8, "PW6B95-D3(BJ)": 175.4, "PBE0-D3(BJ)": 170.3, "r²SCAN-D4": 176.2, "CCSD(T)": 189.4, "range": "19.1 kJ/mol, 11% of their mean size", "signs": "agree"}, "of_which_zero_point_kJ_mol": -5.4, "entropy_at_298_K_J_mol_K": -125.6, "parting": ["Zn–Cl 2.50 Å, order 0.39", "H–Si 2.39 Å, order 0.13"], "forming": ["Zn–Si 2.91 Å, order 0.16", "H–Cl 1.32 Å, order 0.83"], "other_bonds_between_the_two": ["Zn–Cl 2.22 Å, order 0.74"], "charge_on_the_first_reactants_atoms_e": 0.15, "structure_Å": "Zn 0.00 0.00 0.00; Cl -1.01 -1.79 -0.48; Cl 1.91 0.38 -1.57; Cl -2.25 3.48 0.06; Si -0.38 2.84 -0.52; H 1.14 1.44 -1.72; Cl 0.84 4.46 -0.16; Cl 0.20 1.59 1.54"}]}], "rates": {"°C": [100, 200, 300, 400], "log10_rate_constant_cm3_per_molecule_and_s": {"ωB97M-V": [-38.6, -33.1, -29.5, -27.0], "PW6B95-D3(BJ)": [-37.7, -32.4, -29.0, -26.5], "PBE0-D3(BJ)": [-36.9, -31.8, -28.5, -26.1], "r²SCAN-D4": [-37.8, -32.5, -29.0, -26.6], "CCSD(T)": [-39.6, -33.9, -30.2, -27.6], "range": [2.7, 2.1, 1.7, 1.5]}, "ωB97M-V_log10_chance_per_collision": [-29.0, -23.6, -20.1, -17.6], "ωB97M-V_limited_at_300_°C_by": "a saddle", "ωB97M-V_tunnelling_factor_at_the_highest_saddle": [1.0, 1.0, 1.0, 1.0]}, "run_times": ["search over shapes, conformers and spins, with the learned potential OrbMol-v2, 4 runs (2 to 6 atoms): 10 to 15 s each on 4 vCPUs (AMD EPYC, Intel Xeon).", "ωB97X-D3(BJ) relaxations and vibrations, and single points in four functionals, in PySCF, 2 runs (2 to 3 atoms): 8 to 63 s each on 4 vCPUs (AMD EPYC, Intel Xeon).", "ωB97X-D3(BJ) relaxations and vibrations, and single points in four functionals, in PySCF, 2 runs (5 to 6 atoms): 83 to 205 s each on 8 vCPUs (AMD EPYC, Intel Xeon).", "search for a reaction's path, with the learned potential OrbMol-v2, 2 runs (8 atoms): 193 to 304 s each on 16 vCPUs (AMD EPYC).", "ωB97X-D3(BJ) saddle search and vibrations, and single points in four functionals, in PySCF (8 atoms): 1,662 s on 8 vCPUs (AMD EPYC).", "CCSD(T) in a triple-zeta basis, and MP2 in that and a quadruple-zeta one, in PySCF, 2 runs (6 to 8 atoms): 963 to 2,228 s each on 16 vCPUs (AMD EPYC, Intel Xeon).", "CCSD(T) in a triple-zeta basis, and MP2 in that and a quadruple-zeta one, in PySCF, 3 runs (2 to 5 atoms): 4 to 143 s each on 4 vCPUs (AMD EPYC, Intel Xeon)."]}